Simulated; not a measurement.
{"title": "Ordered monolayers of R–OH (R = 1H,1H,2H,2H-perfluorodecyl) on bare Ru(0001)", "method": "Plane-wave PAW DFT in VASP 6.6.1, at 0 K with no vibrations. rev-vdW-DF2 relaxed the structures, and r²SCAN+rVV10, optB88-vdW and BEEF-vdW are single points on those. The three vdW-DFs use VASP's recommended PAW datasets at 500 eV, and r²SCAN+rVV10 harder ones at 600 eV. The single points have real-space projectors, a dipole correction and on a metal a finer mesh of k-points than the relaxations. Smearing is Gaussian, of 0.15 eV on a metal and otherwise 0.03, and energies are extrapolated to none. At each density, rigid molecules with extended chains were packed from random starts, the learned potential PET-MAD-S with D3 relaxed and varied the best of those, and DFT relaxed the lowest few. The free molecule is the lowest of up to four conformers, with its chain extended.", "known_errors": "This kind of calculation missed our marks against measured monolayers, each of which was compared at its measured density, or else at the one with the lowest energy per molecule. For 33 layers the change of work function was off by 0.5 to 0.6 eV (69 to 87%, by the functional), mostly too negative, which is about as poor as guessing one value. Only 8 of those were measured from a clean face, and there rev-vdW-DF2 was off by 0.4 eV (56%). The tilts of 22 were off by 23° (109%), mostly too large. The thicknesses of 13 were off by 18%, and the densities of 18 by 19%, both mostly too small. The energies are unchecked. A second, harder search of 55 random layers found a packing over 0.1 eV lower for 3 of them, by up to 0.3 eV (16%). It moved their changes of work function, which depend strongly on the packing, by about 0.14 eV (12%) on average, and by up to 1.6 eV. Finer k-points moved 16 layers' energies by at most 0.02 eV (0.3% on average). The layer is a perfect crystal with at most three molecules in its cell, on a flat face. So small a cell can space the heads unevenly, which overstates a layer's crowding. A real layer has disordered chains, domains and pinholes, and may rebuild the face, as thiolates do on Cu, Ag and Au by binding adatoms. The search started from the stated form of the head, with acidic protons free to move, so another form may be lower. No barrier to forming the layer, or to its falling apart, was calculated. The energies leave out the entropy that a gas loses on binding, and any solvent, so they don't by themselves say which density forms. ", "face": {"name": "bare Ru(0001)", "made": "The slab was cut from the bulk crystal, with 4 atomic layers. The lowest 2 are held at the bulk's places. It keeps the lattice constants of r²SCAN+rVV10, and was relaxed again in each layer's own cell."}, "molecule": {"formula": "C₁₀H₅F₁₇O", "smiles": "OCCC(F)(F)C(F)(F)C(F)(F)C(F)(F)C(F)(F)C(F)(F)C(F)(F)C(F)(F)F", "R": "1H,1H,2H,2H-perfluorodecyl"}, "equation": "R–OH → RO* + ½ H₂", "notation": "* marks what is on the face, and a negative energy is downhill from the clean face and the gas. A tilt is from the face's normal, and the thickness runs from the clean face's highest atom to each molecule's highest, both other than H, and is averaged over the cell's molecules. The change of work function is that of the vacuum level over the face, against that under the slab.", "layers": [{"molecules_per_nm²": 3.17, "area_per_molecule_Å²": 31.5, "molecules_in_the_cell": 2, "k_points": "4×8", "energy_of_the_equation_per_molecule_eV": {"rev-vdW-DF2": -1.41, "r²SCAN+rVV10": -1.68, "optB88-vdW": -1.88, "BEEF-vdW": -1.25}, "energy_per_area_in_rev-vdW-DF2_eV_per_nm²": -4.5, "change_of_work_function_eV": {"rev-vdW-DF2": 0.02, "r²SCAN+rVV10": 0.05, "optB88-vdW": 0.07, "BEEF-vdW": 0.19}, "work_function_of_the_clean_slab_eV": {"rev-vdW-DF2": 5.35, "r²SCAN+rVV10": 5.18, "optB88-vdW": 5.32, "BEEF-vdW": 5.24}, "tilt_of_each_tail_degrees": [38, 34], "thickness_Å": 13.0, "gauche_bonds_within_the_cell's_tails": 0, "each_molecule's_bonds_to_the_face_Å": ["O–Ru 2.14, O–Ru 2.17, O–Ru 2.19", "O–Ru 2.14, O–Ru 2.16, O–Ru 2.16"], "packings_relaxed_with_the_potential": 80, "DFT's_other_packings_above_it_eV_per_molecule": [0.01, 0.04]}, {"molecules_per_nm²": 2.65, "area_per_molecule_Å²": 37.8, "molecules_in_the_cell": 1, "k_points": "6×8", "energy_of_the_equation_per_molecule_eV": {"rev-vdW-DF2": -1.49, "r²SCAN+rVV10": -1.74, "optB88-vdW": -1.97, "BEEF-vdW": -1.35}, "energy_per_area_in_rev-vdW-DF2_eV_per_nm²": -3.9, "change_of_work_function_eV": {"rev-vdW-DF2": -0.72, "r²SCAN+rVV10": -0.7, "optB88-vdW": -0.7, "BEEF-vdW": -0.59}, "work_function_of_the_clean_slab_eV": {"rev-vdW-DF2": 5.35, "r²SCAN+rVV10": 5.18, "optB88-vdW": 5.33, "BEEF-vdW": 5.24}, "tilt_of_each_tail_degrees": [50], "thickness_Å": 11.2, "gauche_bonds_within_the_cell's_tails": 0, "each_molecule's_bonds_to_the_face_Å": ["O–Ru 2.15, O–Ru 2.17, O–Ru 2.23"], "packings_relaxed_with_the_potential": 60, "DFT's_other_packings_above_it_eV_per_molecule": [0.06, 0.24]}, {"molecules_per_nm²": 2.27, "area_per_molecule_Å²": 44.1, "molecules_in_the_cell": 1, "k_points": "7×7", "energy_of_the_equation_per_molecule_eV": {"rev-vdW-DF2": -1.32, "r²SCAN+rVV10": -1.56, "optB88-vdW": -1.74, "BEEF-vdW": -1.14}, "energy_per_area_in_rev-vdW-DF2_eV_per_nm²": -3.0, "change_of_work_function_eV": {"rev-vdW-DF2": -0.07, "r²SCAN+rVV10": -0.06, "optB88-vdW": -0.05, "BEEF-vdW": 0.06}, "work_function_of_the_clean_slab_eV": {"rev-vdW-DF2": 5.34, "r²SCAN+rVV10": 5.16, "optB88-vdW": 5.32, "BEEF-vdW": 5.23}, "tilt_of_each_tail_degrees": [54], "thickness_Å": 10.6, "gauche_bonds_within_the_cell's_tails": 0, "each_molecule's_bonds_to_the_face_Å": ["O–Ru 2.14, O–Ru 2.16, O–Ru 2.20"], "packings_relaxed_with_the_potential": 55, "DFT's_other_packings_above_it_eV_per_molecule": [0.0, 0.4]}], "between_the_densities": {"molecules_per_nm²_with_the_lowest_energy_per_molecule": {"rev-vdW-DF2": 2.65, "r²SCAN+rVV10": 2.65, "optB88-vdW": 2.65, "BEEF-vdW": 2.65}, "one_density_is_within_0.05_eV_of_the_lowest_in_every_method": true, "energy_of_each_added_molecule_eV": {"from 2.27 to 2.65 per nm²": {"rev-vdW-DF2": -2.5, "r²SCAN+rVV10": -2.8, "optB88-vdW": -3.4, "BEEF-vdW": -2.7}, "from 2.65 to 3.17 per nm²": {"rev-vdW-DF2": -1.0, "r²SCAN+rVV10": -1.4, "optB88-vdW": -1.4, "BEEF-vdW": -0.7}}, "note": "An added molecule's energy is a small difference between two layers, which magnifies their errors several times."}, "structure_of_one_layer": {"molecules_per_nm²": 3.17, "cell_Å": [[1.348, 11.678, 0.0], [-5.394, 0.0, 0.0], [0.0, 0.0, 42.0]], "atoms_Å": ["Ru -2.70 1.56 1.00 held", "Ru -1.35 0.78 3.13 held", "Ru -2.69 1.56 5.23", "Ru -1.36 0.78 7.35", "Ru -4.05 3.89 1.00 held", "Ru -2.70 3.11 3.13 held", "Ru -4.03 3.90 5.28", "Ru -2.69 3.12 7.37", "Ru 0.00 1.56 1.00 held", "Ru -4.05 0.78 3.13 held", "Ru 0.00 1.54 5.28", "Ru -4.04 0.77 7.35", "Ru -1.35 3.89 1.00 held", "Ru 0.00 3.11 3.13 held", "Ru -1.36 3.90 5.28", "Ru 0.00 3.11 7.30", "Ru -2.70 6.23 1.00 held", "Ru -1.35 5.45 3.13 held", "Ru -2.70 6.22 5.28", "Ru -1.35 5.46 7.36", "Ru -4.05 8.56 1.00 held", "Ru -2.70 7.79 3.13 held", "Ru -4.05 8.57 5.27", "Ru -2.70 7.84 7.31", "Ru 0.00 6.23 1.00 held", "Ru -4.05 5.45 3.13 held", "Ru 0.00 6.23 5.23", "Ru -4.04 5.45 7.36", "Ru -1.35 8.56 1.00 held", "Ru 0.00 7.79 3.13 held", "Ru -1.34 8.57 5.27", "Ru 0.00 7.80 7.36", "Ru -2.70 10.90 1.00 held", "Ru -1.35 10.12 3.13 held", "Ru -2.70 10.90 5.27", "Ru -1.34 10.08 7.32", "Ru 0.00 10.90 1.00 held", "Ru -4.05 10.12 3.13 held", "Ru 0.01 10.90 5.26", "Ru -4.05 10.13 7.34", "O -2.68 1.52 8.86", "C -2.56 1.38 10.30", "C -3.03 -0.02 10.70", "C -2.58 -0.35 12.11", "F -3.02 0.62 12.99", "F -1.20 -0.36 12.17", "C -3.08 -1.73 12.63", "F -2.81 -2.67 11.66", "F -4.44 -1.65 12.75", "C -2.45 -2.21 13.99", "F -1.32 -2.92 13.69", "F -2.10 -1.12 14.73", "C -3.40 -3.12 14.85", "F -4.43 -2.35 15.32", "F -3.90 -4.09 14.03", "C -2.71 -3.78 16.09", "F -1.73 -4.62 15.66", "F -2.14 -2.78 16.83", "C -3.67 -4.60 17.02", "F -4.53 -3.74 17.65", "F -4.40 -5.46 16.25", "C -2.93 -5.45 18.11", "F -1.94 -4.71 18.68", "F -2.37 -6.54 17.51", "C -3.85 -5.98 19.26", "F -3.14 -6.86 20.01", "F -4.26 -4.97 20.06", "F -4.93 -6.61 18.75", "H -1.50 1.54 10.56", "H -3.17 2.16 10.77", "H -2.58 -0.76 10.02", "H -4.12 -0.11 10.63", "O 0.01 6.25 8.84", "C 0.04 6.31 10.28", "C -0.07 4.89 10.84", "C 0.23 4.88 12.32", "F -0.52 5.85 12.96", "F 1.56 5.18 12.54", "C -0.09 3.52 13.00", "F 0.44 2.52 12.21", "F -1.44 3.36 13.02", "C 0.48 3.36 14.45", "F 1.81 3.10 14.35", "F 0.31 4.53 15.12", "C -0.18 2.21 15.30", "F -1.37 2.66 15.78", "F -0.39 1.14 14.49", "C 0.71 1.75 16.51", "F 1.70 0.93 16.04", "F 1.28 2.85 17.08", "C -0.10 0.98 17.61", "F -0.84 1.89 18.31", "F -0.93 0.09 17.00", "C 0.80 0.19 18.62", "F 1.79 1.02 19.09", "F 1.38 -0.86 17.98", "C 0.04 -0.38 19.87", "F 0.90 -1.15 20.57", "F -0.41 0.61 20.67", "F -1.01 -1.14 19.47", "H 0.98 6.80 10.58", "H -0.81 6.94 10.61", "H 0.66 4.24 10.32", "H -1.08 4.49 10.66"]}, "run_times": ["rev-vdW-DF2 relaxation of a molecule in VASP, with the learned potential PET-MAD-S choosing the steps, 2 runs (33 atoms): 599 to 876 s each on 32 vCPUs (AMD EPYC).", "single points of a molecule in VASP, in rev-vdW-DF2, optB88-vdW, BEEF-vdW (33 atoms): 692 s on 32 vCPUs (AMD EPYC).", "single points of a molecule in VASP, in r²SCAN+rVV10 (33 atoms): 335 s on 32 vCPUs (AMD EPYC).", "rev-vdW-DF2 relaxation of a molecule in VASP, with the learned potential PET-MAD-S choosing the steps (2 atoms): 160 s on 8 vCPUs (AMD EPYC).", "single points of a molecule in VASP, in rev-vdW-DF2, optB88-vdW, BEEF-vdW (2 atoms): 206 s on 8 vCPUs (AMD EPYC).", "single points of a molecule in VASP, in r²SCAN+rVV10 (2 atoms): 183 s on 8 vCPUs (AMD EPYC).", "search over packings with the learned potential PET-MAD-S and D3 (104 atoms): 797 s on 32 vCPUs (AMD EPYC).", "rev-vdW-DF2 relaxation in VASP, with the learned potential PET-MAD-S choosing the steps, 9 runs (56 to 104 atoms): 1,836 to 10,910 s each on 32 vCPUs (AMD EPYC, Intel Xeon).", "rev-vdW-DF2 relaxation in VASP, with the learned potential PET-MAD-S choosing the steps, 7 runs (24 to 40 atoms): 1,040 to 13,200 s each on 16 vCPUs (AMD EPYC).", "single points in VASP, in rev-vdW-DF2, optB88-vdW, BEEF-vdW, 4 runs (56 to 104 atoms): 3,307 to 13,549 s each on 32 vCPUs (AMD EPYC, Intel Xeon).", "single points in VASP, in rev-vdW-DF2, optB88-vdW, BEEF-vdW, 4 runs (24 to 40 atoms): 4,356 to 14,308 s each on 16 vCPUs (AMD EPYC).", "single points in VASP, in r²SCAN+rVV10, 6 runs (24 to 104 atoms): 5,849 to 15,691 s each on 32 vCPUs (AMD EPYC, Intel Xeon).", "single points in VASP, in rev-vdW-DF2, with spin, 3 runs (56 to 104 atoms): 1,157 to 2,732 s each on 32 vCPUs (AMD EPYC).", "search over packings with the learned potential PET-MAD-S and D3, 2 runs (56 to 60 atoms): 173 to 247 s each on 16 vCPUs (Intel Xeon)."]}